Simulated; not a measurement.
{"formula": "CsCePo2", "space_group": "R-3m", "property": "relaxed structure and formation energy", "method": {"name": "r²SCAN+rVV10", "program": "dft", "known_error": "On compounds with a large volume per atom in our tests, it missed measured formation enthalpies by 0.06 eV per atom and volumes by 1.7% on average."}, "notes": ["A learned potential took the relaxation's first steps, and DFT finished it. No distortion of lower symmetry was looked for, except any that an order of spins or orbitals brings, so the crystal may be unstable against one.", "The hull is built from a list of measured and predicted phases of these elements, in the same method. Most of those were relaxed by a learned potential and then loosely by DFT, which in a few left the potential's cell as it was.", "Without spin–orbit coupling, which lowers free atoms of Tl, Pb, Bi and Po, the cohesive energy is too high.", "The density takes Po's mass number as 209.", "The formation energy is relative to bcc Cs, fcc Ce and simple cubic Po.", "Our list of phases has no other structure of this formula, so none was compared.", "Nearly all the compounds of Po from which the hull is built are copies of like elements' compounds, so a missing competing phase is likelier than usual.", "r²SCAN leaves the 4f electron of trivalent Ce at the Fermi level, which can make an insulator a metal. A partly filled 4f shell has several states in r²SCAN, and a calculation can end in one that is up to 0.1 eV per atom above the lowest.", "Polonium has no stable isotope, so this crystal is radioactive.", "r²SCAN+rVV10 can choose the wrong magnetic order, or give one to a crystal that really has none.", "The moment on Ce is the spin alone, without the orbital moment, which opposes the spin and is usually larger."], "caution": "Some of these results are doubtful; see the notes after them.", "structure": {"cell": {"a": 4.779, "c": 27.061}, "sites": [["Cs", "3a", 0, 0, 0], ["Ce", "3b", 0, 0, 0.5], ["Po", "6c", 0, 0, 0.2332]], "relaxed_in": "r²SCAN+rVV10", "before_relaxation": {"source": "a guess, made by putting other elements into another crystal's structure, with its cell estimated from like compounds, by learned potentials and a fit to DFT's volumes", "space_group": "R-3m", "cell": {"a": 4.838, "c": 27.581}, "sites": [["Cs", "3a", 0, 0, 0], ["Ce", "3b", 0, 0, 0.5], ["Po", "6c", 0, 0, 0.2316]]}}, "values": {"formation_energy_eV_per_atom": -1.423, "energy_above_hull_meV_per_atom": 0, "cohesive_energy_eV_per_atom": 3.93, "band_gap_eV": 1.02, "gap_is_direct": true, "least_direct_gap_eV": 1.02, "density_g_per_cm3": 6.43, "volume_Å3_per_atom": 44.6, "magnetic_order": "antiferromagnetic", "kind_of_order_is_decided_in_this_method": false, "net_moment_μB_per_formula_unit": 0.0, "dimensions_of_bonding": 3, "is_polar": false, "nearest_neighbours_Å": {"Ce–Po": 3.29, "Cs–Po": 3.87}, "neighbours": {"Cs": "6 Po at 3.87 Å and 6 Cs at 4.78 Å", "Ce": "6 Po at 3.29 Å [octahedron, angles 87 to 93°]", "Po": "3 Ce at 3.29 Å and 3 Cs at 3.87 Å"}, "lowest_mixture_of_other_formulas": [{"formula": "Ce2Po3", "space_group": "Pnma", "share_of_atoms": 0.625, "formation_energy_eV_per_atom": -1.412, "structure_is_by_analogy": true}, {"formula": "Cs2Po", "space_group": "P6_3/mmc", "share_of_atoms": 0.375, "formation_energy_eV_per_atom": -1.135, "structure_is_by_analogy": true}], "energy_above_that_mixture_meV_per_atom": -115}, "notes_on_the_results": {"notes": ["Three compounds that might be among its lowest competing phases, Cs₃Ce₁₁Po₁₈ (structure by analogy, space group C2/m, with 32 atoms in its primitive cell), CsCe₃Po₅ (structure by analogy, space group Pnma, with 36 atoms in its primitive cell) and Ce₁₀Po₁₉ (structure by analogy, space group P4_2/n, with 58 atoms in its primitive cell), went uncalculated, so the energy above the hull may be too low.", "Spin–orbit coupling is strong in Po, and we haven't tested its effect on these compounds' formation energies. In those of the next element, At, that was about 0.2 eV for each At atom.", "The relaxed crystal is itself among the listed phases, one built by analogy with a form of CsNdTe₂.", "The magnetic order is undecided, since the states that were compared may fill their orbitals differently.", "Its gap is called direct or indirect in the zone of the magnetic cell, which is twice as large as the crystal's primitive cell and folds its bands. The calculation leaves out spin–orbit coupling, which may narrow or close its gap. In our tests on 27 insulators with polonium, it took 0.7 eV off the gap in the median, and up to 1.5.", "Its bands and formation energy have no values with spin–orbit coupling, since the further runs for that didn't find the crystal's gap again, even without the coupling. In r²SCAN+rVV10 their gaps are 0.93 eV with it and 0.36 eV without it, on their own k-mesh.", "Beside the open 4f shell of trivalent Ce, the gap in r²SCAN+rVV10 usually opens at the 4f levels, and one of this size was typically a third of HSE06's in our tests."]}, "run_times": {"relaxation_and_ground_state": ["The learned potential PET-MAD, first guess at the structure, which DFT may not use (4 atoms): 14 s on 4 vCPUs (Intel Xeon).", "r²SCAN+rVV10 single point, 4 runs: from 22 s (4 atoms, 256 k-points, light settings) to 64 s (8 atoms, 128 k-points, spin-polarised, light settings) on 4 vCPUs (Intel Xeon), summing to 2.5 min.", "r²SCAN+rVV10 single point, 2 runs (8 atoms, 128 k-points, spin-polarised, light settings): 1.8 to 3.1 min each on 16 vCPUs (Intel Xeon).", "r²SCAN+rVV10 relaxation, 4 runs (spin-polarised): from 67 s (4 atoms, 1,372 k-points, 2 steps) to 3.5 min (8 atoms, 120 k-points, 5 steps) on 16 vCPUs (Intel Xeon), summing to 8.9 min.", "r²SCAN+rVV10 single point with band energies, 2 runs (8 atoms, 120 k-points, spin-polarised): 2.5 min (bands at 18 k-points) and 2.9 min (bands at 78 k-points) on 16 vCPUs (Intel Xeon).", "r²SCAN+rVV10 single point with band energies (8 atoms, 16 k-points, bands at 11 k-points, spin-polarised): 2.1 min on 4 vCPUs (Intel Xeon).", "r²SCAN+rVV10+SOC single point with band energies, 2 runs (8 atoms, 16 k-points): 3.8 min (bands at 11 k-points) and 24 min (with a search for the band edges over many further k-points) on 16 vCPUs (Intel Xeon).", "Together these used 13 vCPU-hours."]}}